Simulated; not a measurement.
{"formula": "VRh3Zn2", "space_group": "Cmmm", "property": "magnetic ground state among collinear orders", "method": {"name": "r²SCAN", "program": "dft", "known_error": "On metals of V to Ni other than oxides and halides in our tests, it told rightly whether a magnet has a net moment or is an antiferromagnet in 82 of 96, made strong magnets' net moments 14% too large on average, and gave moments to 13 of 22 that have no magnetic order. Its competing phases and elements may have used any of our builds. Put on one zero, their energies agreed within 0.13 meV per atom in nine of ten, but about one magnetic run in fifty ended in another state."}, "values": {"magnetic_order": "none", "kind_of_order_is_decided_in_this_method": true, "net_moment_μB_per_formula_unit": 0.0}, "structure": {"cell": {"a": 4.233, "b": 12.722, "c": 5.955}, "sites": [["V", "4i", 0, 0.1589, 0], ["Rh", "4k", 0, 0, 0.2503], ["Rh", "8n", 0, 0.3298, 0.2389], ["Zn", "2b", 0.5, 0, 0], ["Zn", "2c", 0.5, 0, 0.5], ["Zn", "4j", 0, 0.1682, 0.5]], "relaxed_in": "r²SCAN", "starting_structure": "a guess, made by putting other elements into another crystal's structure, and relaxing or resizing it with learned potentials"}, "ground_state": {"method": "r²SCAN", "program": "dft", "energy_above_hull_meV_per_atom": 0}, "notes_on_the_results": {"notes": ["No lower state came from starting with parallel or opposed spins."]}}